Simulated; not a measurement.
{"property": "local vibrational modes of a defect", "host": "monoclinic ZrO₂", "formula": "ZrO2", "defect": "Sc on a site of Zr paired with an interstitial H", "symbol": "Sc_Zr–H_i", "charge": "0", "space_group_of_the_host": "P2_1/c", "series": ["Local modes of an interstitial H paired with another defect, in monoclinic ZrO₂", "Local modes of Sc_Zr–H_i in monoclinic ZrO₂, by charge", "Local modes of Sc_Zr–H_i(0) across hosts"], "method": "Every value is calculated by DFT, and not measured, in the plane-wave PAW program VASP 6.6.1, and is in the meta-GGA r²SCAN unless it's under another method's name. The cell has 72 sites, on the lattice of r²SCAN in our DFT code, with one mean-value k-point, a cutoff of 500 eV and the PAW files H_GW, O_GW_new, Sc_sv_GW and Zr_sv_GW. Each run began with a rough one in PBEsol. The form and spin that it starts from were the lowest at this charge in HSE06, in a search of many sites, shapes and spins in our DFT code, on an earlier build, in which this charge is stable for some Fermi levels. That leaves out states whose carrier spreads into the host's bands. Such a search misses a lower form in about 4% of cases. r²SCAN relaxed that start, and moved the light atom (H#1) by ±0.02 Å along three axes. The other force constants began as the perfect supercell's in r²SCAN, with guessed springs for new bonds. Those that a local mode needs were then calculated, by further moves along it, until at least 95% of it lay along calculated moves. That analysis is by our own code. To compare methods, the screened hybrid HSE06 and the GGAs PBEsol and RPBE were each set to relax the defect in that cell, and to move it there along the highest of those modes, up to three (only the highest of a degenerate set), allowing for a small change in their shape. All keep that one lattice. Each method's own would change its values. A stretch's anharmonic levels solve Schrödinger's equation on r²SCAN's curve along that mode alone. That leaves out its coupling to bends, rotation and the neighbours' own motion, which matters most for H between two atoms or in a strong hydrogen bond. There is no dispersion term, spin–orbit coupling, temperature or zero-point expansion of the lattice.", "lab_check": "For modes of H, r²SCAN passed a check against 43 measured lines, mostly stretches, in Si, Ge, III–V and II–VI compounds and oxides. Taking the anharmonic fundamental where one is given, it was 3.3% off on average and 12% at worst, and its changes between defects in one host were 15% off, with the right sign in all 61 that were over 3%. Ten of those stretches have only a harmonic value, which was 5% too high on average. With the same anharmonic shifts, HSE06 was about 4% off (mostly too high), PBEsol 6% (mostly too low) and RPBE 3%. Over both H and heavier atoms, 45 isotope shifts were 4.6% off. Most of the measured lines were read in abstracts, reviews and tables, and no mode in a gap of the host's bands was among them.", "known_error": "In 95 defects in oxides, nitrides and other crystals with wide gaps, a cell of about twice this size changed local modes by 0.5% on average and 2.6% at most, but for one that relaxed otherwise. A 2×2×2 k-mesh changed those of about 120 defects by 0.2% on average and 3% at most. Harder PAW files at 950 eV changed 115 defects' modes by 0.5% on average and 7% at most. Moving every atom changed three defects' by at most 0.2%. A mode near a band's edge can count as local in one cell and not in another, and one can be missed if it's weakly localised, above all in a gap, or if it lies mostly on a displaced neighbour. Under 1,000 cm⁻¹ HSE06's values, which come from its forces, are now and then rough. ", "definitions": "A local mode here lies outside the perfect crystal's phonon bands (over 1% above their top, or in a gap and 2.5% clear of them), and has at least 30% of its kinetic energy on the light atoms and their neighbours. The defect's other atoms may have modes of their own, which are given apart, and only where they were calculated and lie over 2% above the bands. The point group is that of the atoms within about 3 Å of the defect, to 0.05 Å. Modes that it makes degenerate are given as one, at their mean, since the cell's shape and its k-points can split them, and can lower the point group too. Wavenumbers are harmonic unless they're called anharmonic, and are for each element's commonest isotope. Whether a mode shows in infrared absorption or Raman scattering isn't calculated. A light atom's force constants and own wavenumbers are with every other atom held, along its three principal axes, and aren't lines of a spectrum. Its quartiles are those of the wavenumbers among which its kinetic energy along that axis is shared once all atoms move. Inside the host's bands these are rough, since they rest mostly on the perfect crystal's force constants, and are no sharp lines. A small v is a vacancy.", "structure_in_r²SCAN": {"shape": "One Sc lies on a 7-fold site of Zr, with 7 O at 2.10 to 2.21 Å and 1 H at 2.26 Å. One H lies between the sites, with 1 O at 0.98 Å. Those two atoms are 2.26 Å apart.", "point_group": "C1", "atoms_Å": {"H#1": "0.000 0.000 0.000", "O#2": "-0.254 -0.810 0.494", "Sc#3": "-2.218 0.144 0.391", "O#4": "-0.853 1.593 -0.345"}, "largest_force_left_eV/Å": 0.006}, "electrons_in_r²SCAN": {"net_spin_μB": 0, "least_gap_within_one_spin_at_the_k_point_eV": 4.38, "energies_of_other_net_spins_above_it_unrelaxed_eV": {"2 μB": 4.39}}, "top_of_the_host's_phonon_bands_in_r²SCAN": "806 cm⁻¹, from the force constants of a perfect cell of 144 sites. Those lack the long-range field of the longest longitudinal optical waves, which may lie higher, or in a gap. Without that field a gap among the optical bands can also close, and a mode in it then isn't listed.", "local_modes": [{"r²SCAN_wavenumber_cm⁻¹": 3402, "degeneracy": 1, "lies": "322% above the host's phonon bands", "motion": "It mainly stretches O#2–H#1.", "shares_of_its_kinetic_energy": {"H#1": 0.94, "O#2": 0.06}, "moves_for_a_longest_of_1": {"H#1": "0.31 0.80 -0.52", "O#2": "-0.02 -0.05 0.03"}, "changes_of_bonds_with_those_moves": {"H#1–O#2": 1.06, "H#1–Sc#3": 0.35}, "isotopes_in_r²SCAN": [{"change": "D in place of H at H#1", "wavenumber_cm⁻¹": 2475, "shift_cm⁻¹": -926.7, "ratio_of_H's_to_D's": 1.374}, {"change": "¹⁸O in place of ¹⁶O at O#2", "wavenumber_cm⁻¹": 3391, "shift_cm⁻¹": -10.8}], "anharmonic_in_r²SCAN": {"fundamental_cm⁻¹": "not given, as the stretch pulls on the neighbours too hard for one coordinate to describe it, which makes its harmonic value rough too", "change_in_O#2–H#1_in_Å_and_energy_in_eV": ["-0.260 2.873", "-0.130 0.481", "0.000 0.000", "0.130 0.249", "0.260 0.734", "0.390 1.234", "0.520 1.663"]}, "by_method_cm⁻¹": {"r²SCAN": 3402, "HSE06": 3475, "PBEsol": 3103, "RPBE": 3343}, "methods'_range_as_%_of_their_mean": 11.2}, {"r²SCAN_wavenumber_cm⁻¹": 938, "degeneracy": 1, "lies": "16% above the host's phonon bands", "motion": "H#1 moves across its bond to O#2: a bend, or wag.", "shares_of_its_kinetic_energy": {"H#1": 0.88, "O#2": 0.05}, "moves_for_a_longest_of_1": {"H#1": "0.87 -0.44 -0.23", "O#2": "-0.03 0.05 0.00"}, "changes_of_bonds_with_those_moves": {"H#1–Sc#3": 0.94}, "isotopes_in_r²SCAN": [{"change": "D in place of H at H#1", "no_value": "It then mixes with other modes, or no longer counts as local."}, {"change": "¹⁸O in place of ¹⁶O at O#2", "wavenumber_cm⁻¹": 936, "shift_cm⁻¹": -2.5}], "by_method_cm⁻¹": {"r²SCAN": 938, "HSE06": 971, "PBEsol": 946, "RPBE": 900}, "methods'_range_as_%_of_their_mean": 7.6}, {"r²SCAN_wavenumber_cm⁻¹": 826, "degeneracy": 1, "lies": "2% above the host's phonon bands, but so near them that the longest longitudinal optical waves, which the cell lacks, may reach it", "motion": "H#1 moves across its bond to O#2: a bend, or wag.", "shares_of_its_kinetic_energy": {"H#1": 0.81, "O#2": 0.05}, "moves_for_a_longest_of_1": {"H#1": "0.42 0.37 0.83", "O#2": "-0.01 -0.04 -0.05"}, "changes_of_bonds_with_those_moves": {"H#1–Sc#3": 0.25}, "isotopes_in_r²SCAN": [{"change": "D in place of H at H#1", "no_value": "It then mixes with other modes, or no longer counts as local."}, {"change": "¹⁸O in place of ¹⁶O at O#2", "wavenumber_cm⁻¹": 824, "shift_cm⁻¹": -2.4}], "by_method_cm⁻¹": {"r²SCAN": 826, "HSE06": 847, "PBEsol": 850, "RPBE": 806}, "methods'_range_as_%_of_their_mean": 5.3}], "light_atoms_in_r²SCAN": [{"atom": "H#1", "neighbours_Å": {"O#2": 0.982, "Sc#3": 2.257}, "angle_between_them_°": 73, "nearest_N_O_or_F_that_it_faces": "O#4, at 1.84 Å from it and 2.62 Å from O#2, with an angle of 134° at the H", "principal_axes": [{"axis": "-0.31 -0.80 0.52", "force_constant_eV/Å²": 40.4, "own_wavenumber_cm⁻¹": 3304, "quartiles_cm⁻¹": [3400, 3400, 3400]}, {"axis": "-0.87 0.46 0.18", "force_constant_eV/Å²": 3.0, "own_wavenumber_cm⁻¹": 899, "quartiles_cm⁻¹": [940, 940, 940]}, {"axis": "0.38 0.39 0.84", "force_constant_eV/Å²": 2.31, "own_wavenumber_cm⁻¹": 790, "quartiles_cm⁻¹": [830, 830, 830]}], "harmonic_zero_point_energy_saved_by_D_meV": 88}], "bonds_by_method_Å": {"H#1–O#2": {"r²SCAN": 0.982, "HSE06": 0.979, "PBEsol": 1.006, "RPBE": 0.988}, "H#1···O#4": {"r²SCAN": 1.84, "HSE06": 1.842, "PBEsol": 1.753, "RPBE": 1.847}}, "host_crystal": {"primitive_cell_Å": ["5.1534 0.0000 -0.0098", "0.0000 5.2249 0.0000", "-0.8617 0.0000 5.2606"], "supercell_matrices": {"72 sites": [[-1, 1, 1], [-1, -1, 1], [1, 0, 2]]}}, "run_times": ["r²SCAN relaxation, force constants and local modes, in VASP, in the small cell (73 atoms): 2,650 s on 16 vCPUs (Intel Xeon).", "HSE06 relaxation and displacements, in VASP, in the small cell (73 atoms): 2,589 s on 32 vCPUs (AMD EPYC).", "PBEsol relaxation and displacements, in VASP, in the small cell (73 atoms): 740 s on 16 vCPUs (AMD EPYC).", "RPBE relaxation and displacements, in VASP, in the small cell (73 atoms): 589 s on 16 vCPUs (AMD EPYC).", "r²SCAN single point at another spin, in VASP, in the small cell (73 atoms): 316 s on 16 vCPUs (AMD EPYC)."]}